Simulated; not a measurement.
{"formula": "IrTa(PO4)3", "space_group": "P1", "property": "Bader charges", "method": {"name": "r²SCAN, with Bader's analysis of the density", "program": "our DFT code", "known_error": "In our tests on over 100 crystals, our DFT code's and VASP's mean charges of an element differed by 0.01 e in the median, and by about 0.3 e at most, in perchlorates, where our DFT code's match a calculation with all the electrons."}, "notes": ["Sites are numbered by element in the order of the structure's list, and are given only where an element's atoms differ by 0.05 e or more.", "A Bader charge is not an oxidation state: in a salt it's usually smaller, and in an alloy it also counts how the atoms share the space.", "Our own script averages the atoms' charges, and gives any maximum of the density on a bond between two like atoms of a non-metal or metalloid to those atoms.", "The values leave out spin–orbit coupling.", "The remaining notes are on the crystal's structure and ground state.", "The magnetic orders were compared without spin–orbit coupling, which is strong on Ir, and can change which is lowest.", "r²SCAN can choose the wrong magnetic order, or give one to a crystal that really has none."], "caution": "The crystal's structure or ground state is in some doubt; see the notes after the results.", "values": {"mean_charges_e": {"Ir": 2.06, "Ta": 3.17, "P": 3.91, "O": -1.41}, "charges_of_unlike_sites_e": {"Ir1": 2.03, "Ir2": 2.09, "O1": -1.43, "O2": -1.36, "O3": -1.46, "O4": -1.39, "O5": -1.38, "O6": -1.43, "O7": -1.38, "O8": -1.37, "O9": -1.47, "O10": -1.37, "O11": -1.43, "O12": -1.46, "O13": -1.44, "O14": -1.39, "O15": -1.46, "O16": -1.34, "O17": -1.42, "O18": -1.38, "O19": -1.44, "O20": -1.38, "O21": -1.37, "O22": -1.45, "O23": -1.44, "O24": -1.47}, "mean_basin_volumes_Å3": {"Ir": 12.0, "Ta": 8.9, "P": 2.8, "O": 15.7}}, "structure": {"cell": {"a": 8.419, "b": 8.425, "c": 8.858, "alpha": 61.61, "beta": 61.73, "gamma": 60.17}, "sites": [["Ir", "1a", 0, 0, 0], ["Ir", "1a", 0.496, 0.4962, 0.5128], ["Ta", "1a", 0.2155, 0.2123, 0.3587], ["Ta", "1a", 0.7098, 0.7076, 0.8758], ["P", "1a", 0.1148, 0.8123, 0.6957], ["P", "1a", 0.3146, 0.6114, 0.1933], ["P", "1a", 0.3784, 0.1136, 0.6955], ["P", "1a", 0.6116, 0.8832, 0.1934], ["P", "1a", 0.8145, 0.3767, 0.6947], ["P", "1a", 0.885, 0.3138, 0.1916], ["O", "1a", 0.0863, 0.2434, 0.2083], ["O", "1a", 0.1386, 0.8337, 0.8458], ["O", "1a", 0.155, 0.9752, 0.5192], ["O", "1a", 0.17, 0.8149, 0.1572], ["O", "1a", 0.1846, 0.1389, 0.8445], ["O", "1a", 0.2465, 0.4615, 0.212], ["O", "1a", 0.2479, 0.6146, 0.6799], ["O", "1a", 0.337, 0.5561, 0.3752], ["O", "1a", 0.3541, 0.1523, 0.5185], ["O", "1a", 0.4574, 0.2517, 0.6752], ["O", "1a", 0.4646, 0.0841, 0.2086], ["O", "1a", 0.5078, 0.5925, 0.0406], ["O", "1a", 0.5293, 0.9082, 0.7413], ["O", "1a", 0.5465, 0.7397, 0.3736], ["O", "1a", 0.5964, 0.8617, 0.0383], ["O", "1a", 0.616, 0.4565, 0.6755], ["O", "1a", 0.739, 0.3387, 0.3697], ["O", "1a", 0.8163, 0.8578, 0.1611], ["O", "1a", 0.8218, 0.5305, 0.7383], ["O", "1a", 0.8282, 0.1852, 0.8471], ["O", "1a", 0.8618, 0.1698, 0.1525], ["O", "1a", 0.8666, 0.5053, 0.0353], ["O", "1a", 0.9076, 0.8252, 0.7396], ["O", "1a", 0.9777, 0.3502, 0.5193]], "relaxed_in": "r²SCAN", "starting_structure": "a guess, made by putting other elements into another crystal's structure, and relaxing or resizing it with learned potentials"}, "ground_state": {"method": "r²SCAN", "program": "our DFT code", "energy_above_hull_meV_per_atom": 6, "magnetic_order": "ferromagnetic", "kind_of_order_is_decided_in_this_method": false}, "notes_on_the_results": {"notes": ["The basins leave out 4% of the cell, where the density is under 0.001 electrons per bohr³.", "The remaining notes are on the crystal's structure and ground state.", "The crystal's structure is within 0.1 Å of space group R3.", "The crystal's relaxation began in space group R3c with 34 atoms in the primitive cell, and didn't keep that symmetry.", "The magnetic order is undecided, since the lowest states are too close to rank with confidence.", "The gap depends on the order: in r²SCAN and on the same k-points, another state, with opposed spins and no net moment, has a gap that is 0.08 eV wider.", "Without a U, the gap in r²SCAN of a compound with moments on an open d shell can be several times too narrow."]}, "run_times": {"this_property": ["Our DFT code, r²SCAN single point with Bader charges (68 atoms, 64 k-points, spin-polarised): 11 min on 16 vCPUs (AMD EPYC)."]}}